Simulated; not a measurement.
{"property": "local vibrational modes of a defect", "host": "silicon", "formula": "Si", "defect": "an interstitial Li paired with an interstitial O", "symbol": "Li_i–O_i", "charge": "+1", "space_group_of_the_host": "Fd-3m", "series": ["Local modes of an interstitial O paired with another defect, in silicon", "Local modes of Li_i–O_i in silicon, by charge", "Local modes of Li_i–O_i(+1) across hosts"], "method": "Every value is calculated by DFT, and not measured, in the plane-wave PAW program VASP 6.6.1, and is in the meta-GGA r²SCAN unless it's under another method's name. The cell has 216 sites, on the lattice of r²SCAN in our DFT code, with one mean-value k-point, a cutoff of 500 eV and the PAW files Li_sv_GW, O_GW_new and Si. Its charge has a uniform background, and its forces no correction for that. Each run began with a rough one in PBEsol, from neutral atoms, whose mismatch in charge can set off a BRMIX warning there. The form and spin that it starts from were the lowest at this charge in HSE06, in a search of many sites, shapes and spins in our DFT code, on an earlier build, in which this charge is stable for some Fermi levels. That leaves out states whose carrier spreads into the host's bands. Such a search misses a lower form in about 4% of cases. r²SCAN relaxed that start, and moved each light atom (O#1 and Li#2) by ±0.02 Å along three axes. The other force constants began as the perfect supercell's in r²SCAN, with guessed springs for new bonds. Those that a local mode needs were then calculated, by further moves along it, until at least 95% of it lay along calculated moves. That analysis is by our own code. To compare methods, r²SCAN, the screened hybrid HSE06 and the GGAs PBEsol and RPBE were each set to relax the defect in a cell of 64 sites with one k-point, and to move it there along the highest of those modes, up to three (only the highest of a degenerate set), allowing for a small change in their shape. All keep that one lattice. Each method's own would change its values. There is no dispersion term, spin–orbit coupling, temperature or zero-point expansion of the lattice.", "lab_check": "For modes of heavier atoms, r²SCAN passed a check against 45 measured lines in semiconductors, with none in an oxide. It found no mode for one. Its harmonic values of the rest were 2.0% off on average and 9% at worst, and its changes between defects in one host were 8% off, with the right sign in 269 of the 270 that were over 3%. HSE06 was about 2% off, and PBEsol and RPBE 3 to 4% too low. Over both H and heavier atoms, 45 isotope shifts were 4.6% off. Most of the measured lines were read in abstracts, reviews and tables, and no mode in a gap of the host's bands was among them.", "known_error": "In four defects in silicon, a 2×2×2 k-mesh changed the local modes in this cell by at most 1.3%. But it changed the two of H beside Pt by 6% and 25%, and H beside Ag didn't converge on it, so a defect with a deep level and a soft bond can be much further off. Harder PAW files at 950 eV changed 115 defects' modes by 0.5% on average and 7% at most. Moving every atom changed three defects' by at most 0.2%. A mode near a band's edge can count as local in one cell and not in another, and one can be missed if it's weakly localised, above all in a gap, or if it lies mostly on a displaced neighbour. Under 1,000 cm⁻¹ HSE06's values, which come from its forces, are now and then rough. ", "definitions": "A local mode here lies outside the perfect crystal's phonon bands (over 1% above their top, or in a gap and 2.5% clear of them), and has at least 30% of its kinetic energy on the light atoms and their neighbours. The defect's other atoms may have modes of their own, which are given apart, and only where they were calculated and lie over 2% above the bands. The point group is that of the atoms within about 3 Å of the defect, to 0.05 Å. Modes that it makes degenerate are given as one, at their mean, since the cell's shape and its k-points can split them, and can lower the point group too. Wavenumbers are harmonic unless they're called anharmonic, and are for each element's commonest isotope. Whether a mode shows in infrared absorption or Raman scattering isn't calculated. A light atom's force constants and own wavenumbers are with every other atom held, along its three principal axes, and aren't lines of a spectrum. Its quartiles are those of the wavenumbers among which its kinetic energy along that axis is shared once all atoms move. Inside the host's bands these are rough, since they rest mostly on the perfect crystal's force constants, and are no sharp lines. A small v is a vacancy.", "structure_in_r²SCAN": {"shape": "One O lies between the sites, with 2 Si at 1.65 Å and 1 Li at 1.86 Å. One Li lies between the sites, with 1 O at 1.86 Å and 10 Si at 2.49 to 2.88 Å. Those two atoms are 1.86 Å apart. Of the host's other atoms, these have drawn apart: Si–Si from 2.36 to 3.24 Å.", "point_group": "Cs", "atoms_Å": {"O#1": "0.000 0.000 0.000", "Li#2": "0.581 1.664 -0.592", "Si#3": "0.825 -1.154 -0.835", "Si#4": "-1.072 0.672 1.060", "Si#5": "1.943 3.198 0.823", "Si#6": "-0.833 3.199 -1.959", "Si#7": "2.101 0.366 -2.110", "Si#8": "0.581 1.784 -3.322", "Si#9": "3.310 1.784 -0.590", "Si#10": "-2.284 1.918 -0.533", "Si#11": "0.518 1.918 2.274", "Si#12": "0.564 4.547 -0.577", "Si#13": "3.423 -0.980 -3.434"}, "largest_force_left_eV/Å": 0.008}, "electrons_in_r²SCAN": {"net_spin_μB": 0, "least_gap_within_one_spin_at_the_k_point_eV": 1.1, "energies_of_other_net_spins_above_it_unrelaxed_with_64_sites_and_one_k_point_eV": {"2 μB": 1.31}}, "top_of_the_host's_phonon_bands_in_r²SCAN": "519 cm⁻¹, from the force constants of a perfect cell of 216 sites.", "local_modes": [{"r²SCAN_wavenumber_cm⁻¹": 1039, "degeneracy": 1, "lies": "100% above the host's phonon bands", "shares_of_its_kinetic_energy": {"O#1": 0.81, "Si#3": 0.1, "Si#4": 0.09}, "moves_for_a_longest_of_1": {"O#1": "-0.58 0.58 0.57", "Si#3": "0.13 -0.19 -0.13", "Si#4": "0.17 -0.10 -0.16"}, "changes_of_bonds_with_those_moves": {"O#1–Si#3": 1.25, "O#1–Si#4": -1.23, "O#1–Li#2": -0.2, "Li#2–Si#4": -0.2, "Li#2–Si#3": 0.17}, "direction_of_O#1's_move": "0° from a ⟨111⟩ direction", "isotopes_in_r²SCAN": [{"change": "¹⁸O in place of ¹⁶O at O#1", "wavenumber_cm⁻¹": 991, "shift_cm⁻¹": -47.7}], "by_method_with_64_sites_and_one_k_point_cm⁻¹": {"r²SCAN": 1056, "HSE06": 1060, "PBEsol": 1016, "RPBE": 1015}, "methods'_range_as_%_of_their_mean": 4.4}, {"r²SCAN_wavenumber_cm⁻¹": 594, "degeneracy": 1, "lies": "14% above the host's phonon bands", "shares_of_its_kinetic_energy": {"Si#4": 0.44, "Si#3": 0.39, "Li#2": 0.1}, "moves_for_a_longest_of_1": {"O#1": "0.07 0.16 -0.06", "Li#2": "0.40 0.76 -0.40", "Si#3": "0.43 -0.71 -0.44", "Si#4": "-0.70 0.13 0.70", "Si#7": "-0.05 0.07 0.05", "Si#10": "0.03 0.02 -0.05", "Si#11": "0.05 0.02 -0.03", "Si#13": "0.00 -0.06 -0.01"}, "changes_of_bonds_with_those_moves": {"O#1–Si#3": 0.98, "O#1–Si#4": 0.98, "O#1–Li#2": 0.75, "Li#2–Si#5": -0.5, "Li#2–Si#6": -0.5, "Li#2–Si#7": -0.19, "Li#2–Si#4": 1.67, "Li#2–Si#9": -0.45, "Li#2–Si#8": -0.45, "Li#2–Si#3": 1.46, "Li#2–Si#10": 0.31, "Li#2–Si#11": 0.31, "Li#2–Si#12": -0.78}, "isotopes_in_r²SCAN": [{"change": "⁶Li in place of ⁷Li at Li#2", "no_value": "It then mixes with other modes, or no longer counts as local."}], "by_method_with_64_sites_and_one_k_point_cm⁻¹": {"r²SCAN": 605, "HSE06": 606, "PBEsol": 578, "RPBE": 580}, "methods'_range_as_%_of_their_mean": 4.7}, {"r²SCAN_wavenumber_cm⁻¹": 565, "degeneracy": 1, "lies": "9% above the host's phonon bands", "motion": "It mainly stretches O#1–Li#2.", "shares_of_its_kinetic_energy": {"Li#2": 0.61, "O#1": 0.22, "Si#5": 0.03, "Si#6": 0.03, "Si#4": 0.03, "Si#3": 0.02}, "moves_for_a_longest_of_1": {"O#1": "-0.17 -0.32 0.17", "Li#2": "0.31 0.90 -0.31", "Si#3": "-0.05 0.06 0.05", "Si#4": "0.07 -0.06 -0.06", "Si#5": "-0.06 -0.05 -0.08", "Si#6": "0.08 -0.05 0.06", "Si#7": "0.06 -0.02 -0.06"}, "changes_of_bonds_with_those_moves": {"O#1–Si#3": -0.15, "O#1–Si#4": -0.2, "O#1–Li#2": 1.39, "Li#2–Si#5": -0.66, "Li#2–Si#6": -0.66, "Li#2–Si#7": 0.17, "Li#2–Si#4": 0.69, "Li#2–Si#9": -0.37, "Li#2–Si#8": -0.37, "Li#2–Si#3": 0.77, "Li#2–Si#10": 0.26, "Li#2–Si#11": 0.26, "Li#2–Si#12": -0.93}, "direction_of_Li#2's_move": "26° from a ⟨100⟩ direction", "isotopes_in_r²SCAN": [{"change": "¹⁸O in place of ¹⁶O at O#1", "wavenumber_cm⁻¹": 558, "shift_cm⁻¹": -6.7}, {"change": "⁶Li in place of ⁷Li at Li#2", "no_value": "It then mixes with other modes, or no longer counts as local."}], "by_method_with_64_sites_and_one_k_point_cm⁻¹": {"r²SCAN": 573, "HSE06": 568, "PBEsol": 560, "RPBE": 555}, "methods'_range_as_%_of_their_mean": 3.2}, {"r²SCAN_wavenumber_cm⁻¹": 525, "degeneracy": 1, "lies": "1% above the host's phonon bands", "motion": "It's mostly a motion of other atoms, with under a tenth of its kinetic energy on O#1 and Li#2.", "shares_of_its_kinetic_energy": {"Si#7": 0.38, "Si#13": 0.24, "Li#2": 0.04, "Si#3": 0.04}, "moves_for_a_longest_of_1": {"O#1": "0.06 0.07 -0.06", "Li#2": "-0.48 0.06 0.48", "Si#3": "-0.12 -0.31 0.09", "Si#4": "-0.04 0.22 0.05", "Si#7": "0.64 -0.41 -0.64", "Si#8": "-0.14 0.09 0.00", "Si#9": "0.00 0.09 0.13", "Si#10": "0.05 -0.07 0.03", "Si#11": "-0.05 -0.04 -0.04", "Si#13": "-0.54 0.24 0.53"}, "changes_of_bonds_with_those_moves": {"O#1–Si#4": 0.19, "O#1–Li#2": -0.35, "Li#2–Si#7": 1.61, "Li#2–Si#4": -0.63, "Li#2–Si#9": 0.49, "Li#2–Si#8": 0.48, "Li#2–Si#3": 0.43, "Li#2–Si#10": -0.55, "Li#2–Si#11": -0.54}, "isotopes_in_r²SCAN": [{"change": "⁶Li in place of ⁷Li at Li#2", "wavenumber_cm⁻¹": 527, "shift_cm⁻¹": 2.3}]}], "light_atoms_in_r²SCAN": [{"atom": "O#1", "neighbours_Å": {"Si#3": 1.646, "Si#4": 1.651, "Li#2": 1.859}, "principal_axes": [{"axis": "-0.58 0.58 0.57", "force_constant_eV/Å²": 51.9, "own_wavenumber_cm⁻¹": 940, "quartiles_cm⁻¹": [1040, 1040, 1040]}, {"axis": "-0.41 -0.81 0.41", "force_constant_eV/Å²": 7.03, "own_wavenumber_cm⁻¹": 346, "quartiles_cm⁻¹": [170, 250, 480]}, {"axis": "0.71 0.00 0.71", "force_constant_eV/Å²": 1.56, "own_wavenumber_cm⁻¹": 163, "quartiles_cm⁻¹": [70, 70, 220]}]}, {"atom": "Li#2", "neighbours_Å": {"O#1": 1.859, "Si#5": 2.492, "Si#6": 2.495, "Si#7": 2.509, "Si#4": 2.539, "Si#9": 2.732, "Si#8": 2.732, "Si#3": 2.838, "Si#10": 2.877, "Si#11": 2.878, "Si#12": 2.883}, "principal_axes": [{"axis": "-0.36 -0.86 0.36", "force_constant_eV/Å²": 6.6, "own_wavenumber_cm⁻¹": 506, "quartiles_cm⁻¹": [480, 560, 560]}, {"axis": "-0.44 0.49 0.75", "force_constant_eV/Å²": 3.3, "own_wavenumber_cm⁻¹": 358, "quartiles_cm⁻¹": [320, 360, 390]}, {"axis": "-0.82 0.11 -0.56", "force_constant_eV/Å²": 3.28, "own_wavenumber_cm⁻¹": 356, "quartiles_cm⁻¹": [300, 340, 390]}]}], "bonds_by_method_with_64_sites_and_one_k_point_Å": {"mean from O#1 to Si#3 and Si#4": {"r²SCAN": 1.643, "HSE06": 1.642, "PBEsol": 1.657, "RPBE": 1.66}, "Li#2–O#1": {"r²SCAN": 1.856, "HSE06": 1.847, "PBEsol": 1.851, "RPBE": 1.87}}, "host_crystal": {"primitive_cell_Å": ["0.0000 2.7221 -2.7221", "-2.7221 -2.7221 0.0000", "0.0000 2.7221 2.7221"], "supercell_matrices": {"216 sites": [[-3, -6, -3], [-3, 0, 3], [-3, 0, -3]], "64 sites": [[-2, -4, -2], [-2, 0, 2], [-2, 0, -2]]}}, "run_times": ["r²SCAN relaxation, force constants and local modes, in VASP, in the main cell (218 atoms): 11,489 s on 32 vCPUs (AMD EPYC).", "r²SCAN relaxation and displacements, in VASP, in the small cell (66 atoms): 484 s on 16 vCPUs (AMD EPYC).", "HSE06 relaxation and displacements, in VASP, in the small cell (66 atoms): 1,800 s on 16 vCPUs (AMD EPYC).", "PBEsol relaxation and displacements, in VASP, in the small cell (66 atoms): 170 s on 16 vCPUs (AMD EPYC).", "RPBE relaxation and displacements, in VASP, in the small cell (66 atoms): 195 s on 16 vCPUs (AMD EPYC).", "r²SCAN single point at another spin, in VASP, in the small cell (66 atoms): 97 s on 16 vCPUs (AMD EPYC)."]}